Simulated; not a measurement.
{"series": "The slip by 1/2[1 -1 0] on (1 1 0) in rock-salt TiC, by normal strain", "what_changes": "the normal strain", "about": "These values are gathered from the members' own records, and the series may have further members that aren't given here. A pair of members is compared in the methods that have both. The methods disagree on it if two put it in opposite orders, each by more than any stated margin, and it's otherwise too close to tell if one is within that margin. Signs are counted likewise. A percentage is null where the mean size is within the margin. Agreement between methods doesn't show that they're right.", "quantities": [{"quantity": "the highest energy on the straight path, in mJ/m²", "methods_and_checks": [{"for": ["−3% of normal strain", "+3% of normal strain"], "about": "r²SCAN relaxed a member in the DFT code, with plane waves and PAW, and any other functional is a single point on that structure, scaled to its own volume but for HSE06 and TASK. The strain lies along the normal, with the plane's lattice held. Every functional's energy is at r²SCAN's constant normal stress, and counts the work done against that, which is most of the strain's effect, so their agreement on it says little. The energy of slip hasn't been checked against measurements. The effect of strain or of carriers hasn't been checked against measurements."}, {"for": ["none"], "about": "r²SCAN relaxed a member in the DFT code, with plane waves and PAW, and any other functional is a single point on that structure, scaled to its own volume but for HSE06 and TASK. The energy of slip hasn't been checked against measurements."}], "members": [{"member": "−3% of normal strain", "r2SCAN": 3066.0, "PBEsol": 3336.0, "RPBE": 2864.0, "LDA": 3472.0}, {"member": "none", "r2SCAN": 2409.0, "PBEsol": 2627.0, "RPBE": 2182.0, "LDA": 2760.0}, {"member": "+3% of normal strain", "r2SCAN": 1827.0, "PBEsol": 2006.0, "RPBE": 1581.0, "LDA": 2136.0}], "agreement": {"margin": 5.0, "all methods": {"on_each_member's_sign": {"agree": 3, "disagree": 0}, "on_each_pair's_order": {"agree": 3, "disagree": 0}}, "PBEsol against r2SCAN": {"on_each_member's_sign": {"agree": 3, "disagree": 0}, "on_each_pair's_order": {"agree": 3, "disagree": 0}, "mean_difference": 222.0, "mean_absolute_difference_as_percent_of_the_mean_size": 9.1, "mean_absolute_difference_in_changes_between_members_as_percent_of_their_mean_size": 7.3}, "RPBE against r2SCAN": {"on_each_member's_sign": {"agree": 3, "disagree": 0}, "on_each_pair's_order": {"agree": 3, "disagree": 0}, "mean_difference": -225.0, "mean_absolute_difference_as_percent_of_the_mean_size": 9.2, "mean_absolute_difference_in_changes_between_members_as_percent_of_their_mean_size": 3.6}, "LDA against r2SCAN": {"on_each_member's_sign": {"agree": 3, "disagree": 0}, "on_each_pair's_order": {"agree": 3, "disagree": 0}, "mean_difference": 355.0, "mean_absolute_difference_as_percent_of_the_mean_size": 14.6, "mean_absolute_difference_in_changes_between_members_as_percent_of_their_mean_size": 7.8}}}]}